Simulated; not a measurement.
{"material": "P-3m1 SrMg₂As₂(10-11) on P31c Ge₃N₄(10-10)", "family": "junctions of semiconductors and insulators", "design": {"substrate": "Ge3N4", "film": "SrMg2As2", "fit": 1}, "method": "One abrupt interface between two stoichiometric slabs in vacuum, at 0 K, with the film strained to the substrate. Indices are on the axes of each space group's standard setting. Each crystal was relaxed beforehand in r²SCAN+rVV10 in VASP. The learned potential PET-MAD ranked its faces and endings, and with D3 chose the arrangement, and but for magnetic metals and some other magnets set the film's thinning and inner displacements and each slab's far face, which DFT holds as they are. r²SCAN+rVV10 in our DFT code (PAW, 480 eV, dipole correction) relaxed up to 6 Å on each side of the interface, and the same atoms of each slab alone, for up to three pairs of endings. The values are those of the pair with the highest work of separation less the cost of its two cuts, which is the potential's less what the bare slabs gain in DFT. Band edges are those of the unstrained bulk crystals in HSE06, plus any spin–orbit shift from r²SCAN in VASP, lined up by the atoms' potentials in each slab's middle, and followed to the interface along any field there.", "check_against_measurements": {"summary": "The valence offsets were compared with published measurements on 103 pairs, whatever face was measured, and the conduction offsets on 40, many of them derived from measured gaps. They were 0.91 and 0.93 eV off (root mean square). Half of the valence offsets were within 0.38 eV, but 19 missed by over 1 eV, and the worst by 3.9 eV. Sorted afterwards, those with a face that is said to be made neutral by a partly filled plane, or with a warning of a field, did no better than predicting no change, and those with a gap of over 6 eV were about 1.2 eV off. The work and the dipole are unchecked. About a fifth of the library was added after this comparison: most of its magnets, ordered alloys and semimetals, every crystal of over 24 atoms, and those with Pr, Nd or a noble gas.", "properties": {"valence offset": {"bar": "missed, with a mean error in a change of 0.92 eV, against a bar of 0.35 and 1.76 for predicting no change", "least_change_taken_as_resolved": "0.95 eV"}, "conduction offset": {"bar": "missed, with a mean error in a change of 0.70 eV, against a bar of 0.35 and 1.42 for predicting no change", "least_change_taken_as_resolved": "0.95 eV"}}}, "warnings": ["Only those faces of Ge₃N₄ that have small cells were tried, so it may have one of lower energy.", "Nothing tests how far the two crystals would react in time, or whether this interface could be grown. Other faces, endings or oxygen contents can give very different values."], "caution": "Some of these results are doubtful; see the notes after them.", "substrate": {"formula": "Ge3N4", "space_group": "P31c", "lattice_lengths_A": [8.207, 8.207, 5.936], "face": "(10-10)", "cells_in_the_ending": 1, "outer_planes_before_relaxing": "Ge, GeN at 0.7 Å, N₄ at 1.3 Å, Ge at 1.8 Å (the cut goes through a plane of Ge₂, and leaves it partly filled, with Ge)", "on_the_relaxed_bare_face": "each element's outermost atom lies at a depth of 0.0 Å for Ge and 0.1 Å for N", "hse06_gap_eV": 3.82, "r2scan_rvv10_gap_without_spin_orbit_coupling_eV": 2.77, "spin_orbit_coupling_included": true, "bare_ionisation_energy_eV": 6.6, "bare_electron_affinity_eV": 2.77}, "film": {"formula": "SrMg2As2", "space_group": "P-3m1", "lattice_lengths_A": [4.402, 4.402, 7.389], "face": "(10-11)", "cells_in_the_ending": 1, "outer_planes_before_relaxing": "Mg, SrAs at 0.9 Å, As at 1.2 Å, Mg at 2.0 Å", "on_the_relaxed_bare_face": "each element's outermost atom lies at a depth of 0.0 Å for Mg, 0.4 Å for As and 0.7 Å for Sr", "note": "The lattice lengths are the unstrained crystal's, and the bare levels the strained film's.", "hse06_gap_eV": 1.86, "r2scan_rvv10_gap_without_spin_orbit_coupling_eV": 1.7, "spin_orbit_coupling_included": true, "bare_ionisation_energy_eV": 4.0, "bare_electron_affinity_eV": 2.14}, "fit": "4 cells of SrMg₂As₂(10-11) on 3 of Ge₃N₄(10-10), with [01-1-1] along [1-213], in 146.1 Å² and 372 atoms; the film is strained by +4.6% and −4.6% in the plane and +0.4% along its normal", "values": {"valence_offset_eV": 1.83, "conduction_offset_eV": -0.14, "work_of_separation_J_per_m2": 1.72, "shortest_distance_across_A": 1.96, "interface_dipole_eV": -0.77, "alignment": "between types I and II, as the two conduction edges are nearly level"}, "standard_errors": {}, "definitions": {"valence_offset_eV": "The film's valence edge less the substrate's.", "conduction_offset_eV": "The film's conduction edge less the substrate's.", "work_of_separation_J_per_m2": "The energy to part the interface into two relaxed slabs, with the film still strained.", "shortest_distance_across_A": "The shortest distance between an atom of the substrate and one of the film.", "interface_dipole_eV": "How far joining raises the film's levels against the substrate's, from where a common vacuum level puts them."}, "search": ["the learned potential PET-MAD, with D3's dispersion, relaxed 32 placings, and has a work of separation of 1.72 J/m² for this one", "Ge₃N₄ ends, before relaxing and in one cell of its face, in Ge, GeN at 0.7 Å, N₄ at 1.3 Å, Ge at 1.8 Å (the cut goes through a plane of Ge₂, and leaves it partly filled, with Ge)", "SrMg₂As₂ ends, before relaxing and in one cell of its face, in Mg, SrAs at 0.9 Å, As at 1.2 Å, Mg at 2.0 Å"], "other_endings": [], "bonding": "shortest distance across 1.96 Å (Mg–N, the film's atom first); contacts within 1.17 times their covalent radii and 0.7 Å of both atoms' shortest: Mg–N 6.2 per nm² at 1.96–2.27 Å, As–Ge 2.7 per nm² at 2.29–2.45 Å, Mg–Ge 0.7 per nm² at 2.83 Å, Sr–Ge 1.4 per nm² at 3.43–3.45 Å", "structure": {"cell_A": [[5.936, 8.207, 0.0], [-11.871, 8.207, 0.0], [0.0, 0.0, 53.76]], "symbols": "Ge Ge N N N N N Ge Ge Ge Ge N N N N N N Ge Ge Ge Ge N N N N N Ge Ge Ge Ge N N N N N Ge Ge Ge Ge N N N N N N Ge Ge Ge Ge N N N N N Ge Ge Ge Ge N N N N N Ge Ge Ge Ge N N N N N N Ge Ge Ge Ge N N N N N Ge Ge Ge Ge N N N N N Ge Ge Ge Ge N N N N N N Ge Ge Ge Ge N N N N N Ge Ge Ge Ge N N N N N Ge Ge Ge Ge N N N N N N Ge Ge Ge Ge N N N N N Ge Ge Ge Ge N N N N N Ge Ge Ge Ge N N N N N N Ge Ge Ge Ge N N N N N Ge Ge Ge Ge N N N N N Ge Ge Ge Ge N N N N N N Ge Ge Ge Ge N N N N N Ge Ge Ge Ge N N N N N Ge Ge Ge Ge N N N N N N Ge Ge Ge Ge N N N N N Ge Ge Ge Ge N N N N N Ge Ge Ge Ge N N N N N N Ge Ge Ge Ge N N N N N Ge Ge Mg As Sr As Mg Mg As Sr As Mg Mg As Sr As Mg Mg As Sr As Mg Mg As Sr As Mg Mg As Sr As Mg Mg As Sr As Mg Mg As Sr As Mg Mg As Sr As Mg Mg As Sr As Mg Mg As Sr As Mg Mg As Sr As Mg Mg As Sr As Mg Mg As Sr As Mg Mg As Sr As Mg Mg As Sr As Mg Mg As Sr As Mg Mg As Sr As Mg Mg As Sr As Mg Mg As Sr As Mg Mg As Sr As Mg Mg As Sr As Mg Mg As Sr As Mg Mg As Sr As Mg", "substrate_atoms": 252, "positions_from_the_learned_potential_A": [[-0.08, 9.01, 6.65], [-3.19, 10.67, 7.34], [-4.22, 9.27, 6.79], [-1.42, 9.94, 7.28], [-3.68, 12.29, 7.0], [-5.83, 15.49, 7.23], [-8.73, 6.63, 7.62], [-10.06, 7.74, 7.89], [-7.12, 6.83, 8.45], [-1.25, 9.91, 9.19], [-3.12, 13.16, 8.47], [-7.27, 5.16, 9.18], [-2.87, 10.74, 9.29], [-10.17, 8.21, 9.67], [-7.15, 8.18, 9.7], [-5.73, 10.81, 9.7], [-4.37, 13.49, 9.84], [-5.96, 4.37, 10.18], [-4.21, 9.93, 10.25], [-4.18, 15.02, 10.83], [-7.14, 7.85, 11.47], [-5.68, 15.09, 11.89], [-8.64, 6.92, 11.91], [-0.37, 12.31, 12.0], [-4.32, 9.98, 12.08], [-1.35, 9.43, 12.39], [-0.0, 10.64, 12.68], [-5.94, 5.53, 13.11], [-2.97, 9.63, 13.27], [-8.9, 6.54, 13.69], [-4.32, 13.54, 13.98], [-7.29, 5.88, 14.3], [-9.28, 8.21, 14.37], [-5.68, 11.02, 14.47], [-2.71, 10.99, 14.49], [-4.17, 11.97, 14.94], [-1.21, 10.92, 15.55], [-7.14, 5.83, 16.13], [-2.97, 8.45, 16.16], [-1.35, 9.31, 16.42], [-8.64, 6.72, 16.73], [-4.17, 12.31, 16.74], [-1.2, 12.31, 16.74], [-5.68, 14.92, 16.76], [-4.32, 9.31, 17.06], [-0.0, 8.45, 17.33], [-4.17, 14.04, 17.35], [-4.17, 10.92, 17.93], [-1.21, 11.97, 18.54], [-5.68, 10.99, 19.0], [-2.71, 11.02, 19.01], [-0.37, 8.21, 19.11], [-4.32, 14.09, 19.18], [-7.29, 5.33, 19.5], [-5.94, 6.54, 19.79], [-0.0, 9.63, 20.22], [-2.97, 13.73, 20.38], [-2.97, 10.64, 20.8], [-4.32, 9.43, 21.09], [-1.35, 9.98, 21.41], [-3.34, 12.31, 21.48], [-5.68, 15.12, 21.58], [-8.64, 6.89, 21.59], [-10.11, 7.87, 22.05], [-7.15, 6.81, 22.6], [-1.23, 9.93, 23.24], [-2.99, 12.59, 23.28], [-7.34, 5.3, 23.65], [-2.74, 10.84, 23.8], [-4.22, 8.24, 23.79], [-1.29, 8.19, 23.84], [-5.83, 10.85, 24.16], [-4.27, 13.39, 24.35], [-6.02, 4.78, 24.85], [-4.19, 9.96, 24.36], [-4.26, 15.08, 25.12], [-7.19, 7.73, 25.44], [-5.93, 14.83, 25.87], [-8.76, 7.08, 26.3], [-0.69, 12.25, 26.46], [-4.4, 9.99, 26.21], [-1.4, 9.33, 26.56], [-0.18, 10.56, 26.1], [-3.11, 9.1, 27.16], [-6.01, 9.01, 6.65], [-9.12, 10.67, 7.34], [-10.16, 9.27, 6.79], [-7.36, 9.94, 7.28], [2.25, 4.08, 7.0], [0.11, 7.28, 7.23], [3.15, 6.63, 7.62], [1.81, 7.74, 7.89], [4.75, 6.83, 8.45], [-7.19, 9.91, 9.19], [2.81, 4.95, 8.47], [-7.27, 13.37, 9.18], [-8.8, 10.74, 9.29], [1.7, 8.21, 9.67], [4.73, 8.18, 9.7], [0.21, 2.6, 9.7], [1.56, 5.28, 9.84], [-5.96, 12.58, 10.18], [-10.14, 9.93, 10.25], [1.75, 6.82, 10.83], [4.73, 7.85, 11.47], [0.26, 6.89, 11.89], [3.23, 6.92, 11.91], [-6.31, 12.31, 12.0], [-10.26, 9.98, 12.08], [-7.29, 9.43, 12.39], [-5.94, 10.64, 12.68], [-5.94, 13.73, 13.11], [-8.9, 9.63, 13.27], [2.97, 6.54, 13.69], [1.62, 5.33, 13.98], [-7.29, 14.09, 14.3], [2.6, 8.21, 14.37], [0.26, 2.81, 14.47], [-8.64, 10.99, 14.49], [1.76, 3.77, 14.94], [-7.14, 10.92, 15.55], [-7.14, 14.04, 16.13], [-8.9, 8.45, 16.16], [-7.29, 9.31, 16.42], [3.23, 6.72, 16.73], [1.77, 4.1, 16.74], [-7.14, 12.31, 16.74], [0.26, 6.72, 16.76], [-10.26, 9.31, 17.06], [-5.94, 8.45, 17.33], [1.76, 5.83, 17.35], [1.76, 2.71, 17.93], [-7.14, 11.97, 18.54], [0.26, 2.78, 19.0], [-8.64, 11.02, 19.01], [-6.31, 8.21, 19.11], [1.62, 5.88, 19.18], [-7.29, 13.54, 19.5], [-5.94, 14.75, 19.79], [-5.94, 9.63, 20.22], [2.97, 5.53, 20.38], [-8.9, 10.64, 20.8], [-10.26, 9.43, 21.09], [-7.29, 9.98, 21.41], [2.6, 4.1, 21.48], [0.26, 6.92, 21.58], [3.23, 6.89, 21.59], [1.76, 7.86, 22.03], [4.72, 6.82, 22.63], [-7.2, 9.96, 23.24], [2.92, 4.35, 23.29], [-7.35, 13.47, 23.61], [-8.7, 10.82, 23.83], [-10.13, 8.2, 23.86], [-7.17, 8.2, 23.71], [0.24, 2.62, 23.93], [1.61, 5.14, 24.32], [-6.03, 12.99, 24.82], [-10.14, 9.91, 24.49], [1.66, 6.81, 25.09], [4.65, 7.87, 25.5], [0.14, 6.77, 26.06], [3.07, 7.15, 26.29], [-6.45, 12.27, 26.49], [-10.29, 9.7, 26.35], [-7.45, 9.34, 26.2], [-6.19, 10.56, 26.08], [-8.89, 8.86, 27.29], [-0.08, 0.8, 6.65], [-3.19, 2.47, 7.34], [1.71, 9.27, 6.79], [-1.42, 1.73, 7.28], [-3.68, 4.08, 7.0], [-5.83, 7.28, 7.23], [-2.79, 6.63, 7.62], [-4.12, 7.74, 7.89], [-1.19, 6.83, 8.45], [-1.25, 1.7, 9.19], [-3.12, 4.95, 8.47], [-1.34, 5.16, 9.18], [-2.87, 2.53, 9.29], [-4.24, 8.21, 9.67], [-1.21, 8.18, 9.7], [0.21, 10.81, 9.7], [-4.37, 5.28, 9.84], [-0.03, 4.37, 10.18], [1.73, 9.93, 10.25], [-4.18, 6.82, 10.83], [-1.2, 7.85, 11.47], [-5.68, 6.89, 11.89], [-2.71, 6.92, 11.91], [-0.37, 4.1, 12.0], [1.62, 9.98, 12.08], [-1.35, 1.23, 12.39], [-0.0, 2.44, 12.68], [-0.0, 5.53, 13.11], [2.97, 9.63, 13.27], [-2.97, 6.54, 13.69], [-4.32, 5.33, 13.98], [-1.35, 5.88, 14.3], [-3.34, 8.21, 14.37], [0.26, 11.02, 14.47], [-2.71, 2.78, 14.49], [-4.17, 3.77, 14.94], [-1.21, 2.71, 15.55], [-1.21, 5.83, 16.13], [2.97, 8.45, 16.16], [-1.35, 1.1, 16.42], [-2.71, 6.72, 16.73], [-4.17, 4.1, 16.74], [-1.2, 4.1, 16.74], [-5.68, 6.72, 16.76], [1.62, 9.31, 17.06], [-0.0, 0.25, 17.33], [-4.17, 5.83, 17.35], [1.76, 10.92, 17.93], [-1.21, 3.77, 18.54], [0.26, 10.99, 19.0], [-2.71, 2.81, 19.01], [5.56, 8.21, 19.11], [-4.32, 5.88, 19.18], [-1.35, 5.33, 19.5], [-0.0, 6.54, 19.79], [-0.0, 1.42, 20.22], [-2.97, 5.53, 20.38], [-2.97, 2.44, 20.8], [1.62, 9.43, 21.09], [-1.35, 1.78, 21.41], [-3.34, 4.1, 21.48], [-5.68, 6.92, 21.58], [-2.71, 6.89, 21.59], [-4.17, 7.86, 22.01], [-1.2, 6.78, 22.68], [-1.19, 1.77, 23.22], [-2.98, 4.36, 23.28], [-1.37, 5.21, 23.68], [-2.74, 2.62, 23.77], [1.72, 8.16, 23.82], [4.68, 8.25, 23.75], [0.12, 10.82, 24.18], [-4.28, 5.2, 24.31], [-0.03, 4.29, 24.71], [1.78, 9.9, 24.36], [-4.19, 6.9, 25.01], [-1.27, 7.74, 25.62], [-5.8, 6.65, 25.94], [-2.99, 7.27, 26.37], [-0.28, 3.87, 26.52], [1.56, 9.93, 26.18], [-1.51, 1.16, 26.5], [-0.04, 2.13, 27.07], [2.72, 8.89, 27.21], [1.87, 7.2, 47.11], [-0.3, 5.93, 46.7], [2.21, 3.6, 46.42], [1.69, 9.59, 46.15], [-0.46, 8.36, 45.33], [-0.16, 5.5, 44.05], [2.14, 4.2, 43.3], [1.63, 10.12, 43.01], [-0.37, 7.83, 42.73], [1.92, 6.56, 42.01], [2.22, 3.75, 40.64], [1.55, 10.68, 39.88], [-0.45, 8.39, 39.63], [2.0, 6.11, 39.38], [-0.15, 4.83, 38.61], [1.63, 10.23, 37.24], [-0.52, 8.95, 36.48], [1.93, 6.67, 36.23], [-0.07, 4.38, 35.98], [-0.73, 11.31, 35.22], [-0.44, 8.5, 33.84], [1.88, 7.23, 33.12], [-0.12, 4.98, 32.93], [-0.63, 10.83, 32.54], [1.72, 9.58, 31.89], [2.06, 6.79, 30.4], [-0.17, 5.39, 30.01], [-0.78, 11.2, 29.38], [1.56, 9.07, 29.27], [-0.13, 5.54, 27.56], [-5.55, 15.41, 47.11], [4.15, 5.93, 46.7], [-5.21, 11.8, 46.42], [0.21, 1.38, 46.15], [3.99, 8.36, 45.33], [-7.58, 13.7, 44.05], [-5.28, 12.41, 43.3], [0.15, 1.91, 43.01], [4.08, 7.83, 42.73], [-5.5, 14.76, 42.01], [-5.2, 11.96, 40.64], [0.07, 2.47, 39.88], [4.0, 8.39, 39.63], [-5.42, 14.31, 39.38], [-7.57, 13.04, 38.61], [0.15, 2.02, 37.24], [3.93, 8.95, 36.48], [-5.49, 14.88, 36.23], [-7.49, 12.59, 35.98], [-2.22, 3.11, 35.22], [4.01, 8.5, 33.84], [-5.53, 15.5, 32.93], [-7.5, 13.18, 32.81], [-2.15, 2.71, 32.65], [0.14, 1.54, 31.89], [-5.34, 15.1, 30.15], [-7.57, 13.68, 29.79], [-2.28, 3.23, 29.53], [0.08, 1.19, 29.31], [-7.32, 13.94, 27.27], [-7.03, 7.2, 47.11], [-3.26, 14.14, 46.7], [-0.75, 11.8, 46.42], [-7.21, 9.59, 46.15], [-9.37, 8.36, 45.33], [-3.13, 13.7, 44.05], [-0.83, 12.41, 43.3], [-7.27, 10.12, 43.01], [-9.27, 7.83, 42.73], [-6.98, 6.56, 42.01], [-0.75, 11.96, 40.64], [-7.35, 10.68, 39.88], [-9.35, 8.39, 39.63], [-6.9, 6.11, 39.38], [-3.12, 13.04, 38.61], [-7.27, 10.23, 37.24], [-9.42, 8.95, 36.48], [-6.97, 6.67, 36.23], [-3.03, 12.59, 35.98], [2.23, 3.11, 35.22], [-9.34, 8.5, 33.84], [-7.04, 7.21, 33.08], [-3.15, 13.17, 32.75], [-9.53, 10.9, 32.65], [-7.33, 9.56, 31.83], [-6.92, 6.67, 30.41], [-3.07, 13.47, 29.63], [2.27, 3.24, 29.61], [-7.27, 9.06, 29.17], [-2.12, 13.56, 27.22], [-2.58, 7.2, 47.11], [-4.75, 5.93, 46.7], [-2.24, 3.6, 46.42], [-2.76, 9.59, 46.15], [-4.92, 8.36, 45.33], [-4.62, 5.5, 44.05], [-2.31, 4.2, 43.3], [-2.82, 10.12, 43.01], [-4.82, 7.83, 42.73], [-2.53, 6.56, 42.01], [-2.23, 3.75, 40.64], [-2.9, 10.68, 39.88], [-4.9, 8.39, 39.63], [-2.45, 6.11, 39.38], [-4.6, 4.83, 38.61], [-2.82, 10.23, 37.24], [-4.97, 8.95, 36.48], [-2.52, 6.67, 36.23], [-4.52, 4.38, 35.98], [-5.19, 11.31, 35.22], [-4.89, 8.5, 33.84], [-2.61, 7.26, 33.09], [-4.6, 4.95, 32.86], [-5.16, 10.86, 32.57], [-2.86, 9.65, 31.95], [-2.47, 6.72, 30.44], [-4.66, 5.25, 29.82], [-5.36, 11.59, 29.16], [-3.57, 8.98, 29.44], [-4.72, 6.74, 27.81]], "relaxed_positions_A": [[-0.08, 9.01, 6.65], [-3.19, 10.67, 7.34], [-4.22, 9.27, 6.79], [-1.42, 9.94, 7.28], [-3.68, 12.29, 7.0], [-5.83, 15.49, 7.23], [-8.73, 6.63, 7.62], [-10.06, 7.74, 7.89], [-7.12, 6.83, 8.45], [-1.25, 9.91, 9.19], [-3.12, 13.16, 8.47], [-7.27, 5.16, 9.18], [-2.87, 10.74, 9.29], [-10.17, 8.21, 9.67], [-7.15, 8.18, 9.7], [-5.73, 10.81, 9.7], [-4.37, 13.49, 9.84], [-5.96, 4.37, 10.18], [-4.21, 9.93, 10.25], [-4.18, 15.02, 10.83], [-7.14, 7.85, 11.47], [-5.68, 15.09, 11.89], [-8.64, 6.92, 11.91], [-0.37, 12.31, 12.0], [-4.32, 9.98, 12.08], [-1.35, 9.43, 12.39], [-0.0, 10.64, 12.68], [-5.94, 5.53, 13.11], [-2.97, 9.63, 13.27], [-8.9, 6.54, 13.69], [-4.32, 13.54, 13.98], [-7.29, 5.88, 14.3], [-9.28, 8.21, 14.37], [-5.68, 11.02, 14.47], [-2.71, 10.99, 14.49], [-4.17, 11.97, 14.94], [-1.21, 10.92, 15.55], [-7.14, 5.83, 16.13], [-2.97, 8.45, 16.16], [-1.35, 9.31, 16.42], [-8.64, 6.72, 16.73], [-4.17, 12.31, 16.74], [-1.2, 12.31, 16.74], [-5.68, 14.92, 16.76], [-4.32, 9.31, 17.06], [-0.0, 8.45, 17.33], [-4.17, 14.04, 17.35], [-4.17, 10.92, 17.93], [-1.21, 11.97, 18.54], [-5.68, 10.99, 19.0], [-2.71, 11.02, 19.01], [-0.37, 8.21, 19.11], [-4.32, 14.09, 19.18], [-7.29, 5.33, 19.5], [-5.94, 6.54, 19.79], [-0.0, 9.63, 20.22], [-2.97, 13.73, 20.38], [-2.97, 10.64, 20.8], [-4.32, 9.43, 21.09], [-1.35, 9.98, 21.41], [-3.34, 12.31, 21.48], [-5.68, 15.12, 21.58], [-8.64, 6.89, 21.59], [-10.11, 7.87, 22.06], [-7.15, 6.81, 22.61], [-1.23, 9.94, 23.25], [-3.0, 12.6, 23.29], [-7.34, 5.3, 23.66], [-2.74, 10.84, 23.79], [-4.19, 8.24, 23.78], [-1.27, 8.19, 23.84], [-5.84, 10.83, 24.18], [-4.28, 13.41, 24.34], [-6.03, 4.81, 24.88], [-4.19, 9.96, 24.37], [-4.24, 15.09, 25.13], [-7.18, 7.74, 25.47], [-5.92, 14.83, 25.86], [-8.75, 7.08, 26.32], [-0.69, 12.27, 26.47], [-4.41, 9.96, 26.21], [-1.4, 9.35, 26.56], [-0.17, 10.57, 26.12], [-3.12, 9.12, 27.2], [-6.01, 9.01, 6.65], [-9.12, 10.67, 7.34], [-10.16, 9.27, 6.79], [-7.36, 9.94, 7.28], [2.25, 4.08, 7.0], [0.11, 7.28, 7.23], [3.15, 6.63, 7.62], [1.81, 7.74, 7.89], [4.75, 6.83, 8.45], [-7.19, 9.91, 9.19], [2.81, 4.95, 8.47], [-7.27, 13.37, 9.18], [-8.8, 10.74, 9.29], [1.7, 8.21, 9.67], [4.73, 8.18, 9.7], [0.21, 2.6, 9.7], [1.56, 5.28, 9.84], [-5.96, 12.58, 10.18], [-10.14, 9.93, 10.25], [1.75, 6.82, 10.83], [4.73, 7.85, 11.47], [0.26, 6.89, 11.89], [3.23, 6.92, 11.91], [-6.31, 12.31, 12.0], [-10.26, 9.98, 12.08], [-7.29, 9.43, 12.39], [-5.94, 10.64, 12.68], [-5.94, 13.73, 13.11], [-8.9, 9.63, 13.27], [2.97, 6.54, 13.69], [1.62, 5.33, 13.98], [-7.29, 14.09, 14.3], [2.6, 8.21, 14.37], [0.26, 2.81, 14.47], [-8.64, 10.99, 14.49], [1.76, 3.77, 14.94], [-7.14, 10.92, 15.55], [-7.14, 14.04, 16.13], [-8.9, 8.45, 16.16], [-7.29, 9.31, 16.42], [3.23, 6.72, 16.73], [1.77, 4.1, 16.74], [-7.14, 12.31, 16.74], [0.26, 6.72, 16.76], [-10.26, 9.31, 17.06], [-5.94, 8.45, 17.33], [1.76, 5.83, 17.35], [1.76, 2.71, 17.93], [-7.14, 11.97, 18.54], [0.26, 2.78, 19.0], [-8.64, 11.02, 19.01], [-6.31, 8.21, 19.11], [1.62, 5.88, 19.18], [-7.29, 13.54, 19.5], [-5.94, 14.75, 19.79], [-5.94, 9.63, 20.22], [2.97, 5.53, 20.38], [-8.9, 10.64, 20.8], [-10.26, 9.43, 21.09], [-7.29, 9.98, 21.41], [2.6, 4.1, 21.48], [0.26, 6.92, 21.58], [3.23, 6.89, 21.59], [1.76, 7.86, 22.04], [4.72, 6.82, 22.64], [-7.2, 9.97, 23.25], [2.91, 4.35, 23.29], [-7.36, 13.48, 23.62], [-8.71, 10.82, 23.82], [-10.11, 8.2, 23.86], [-7.14, 8.2, 23.73], [0.24, 2.63, 23.93], [1.6, 5.15, 24.3], [-6.04, 13.02, 24.84], [-10.14, 9.91, 24.51], [1.67, 6.8, 25.11], [4.66, 7.88, 25.51], [0.14, 6.76, 26.06], [3.08, 7.15, 26.3], [-6.48, 12.28, 26.49], [-10.3, 9.68, 26.35], [-7.47, 9.35, 26.2], [-6.2, 10.57, 26.1], [-8.9, 8.87, 27.32], [-0.08, 0.8, 6.65], [-3.19, 2.47, 7.34], [1.71, 9.27, 6.79], [-1.42, 1.73, 7.28], [-3.68, 4.08, 7.0], [-5.83, 7.28, 7.23], [-2.79, 6.63, 7.62], [-4.12, 7.74, 7.89], [-1.19, 6.83, 8.45], [-1.25, 1.7, 9.19], [-3.12, 4.95, 8.47], [-1.34, 5.16, 9.18], [-2.87, 2.53, 9.29], [-4.24, 8.21, 9.67], [-1.21, 8.18, 9.7], [0.21, 10.81, 9.7], [-4.37, 5.28, 9.84], [-0.03, 4.37, 10.18], [1.73, 9.93, 10.25], [-4.18, 6.82, 10.83], [-1.2, 7.85, 11.47], [-5.68, 6.89, 11.89], [-2.71, 6.92, 11.91], [-0.37, 4.1, 12.0], [1.62, 9.98, 12.08], [-1.35, 1.23, 12.39], [-0.0, 2.44, 12.68], [-0.0, 5.53, 13.11], [2.97, 9.63, 13.27], [-2.97, 6.54, 13.69], [-4.32, 5.33, 13.98], [-1.35, 5.88, 14.3], [-3.34, 8.21, 14.37], [0.26, 11.02, 14.47], [-2.71, 2.78, 14.49], [-4.17, 3.77, 14.94], [-1.21, 2.71, 15.55], [-1.21, 5.83, 16.13], [2.97, 8.45, 16.16], [-1.35, 1.1, 16.42], [-2.71, 6.72, 16.73], [-4.17, 4.1, 16.74], [-1.2, 4.1, 16.74], [-5.68, 6.72, 16.76], [1.62, 9.31, 17.06], [-0.0, 0.25, 17.33], [-4.17, 5.83, 17.35], [1.76, 10.92, 17.93], [-1.21, 3.77, 18.54], [0.26, 10.99, 19.0], [-2.71, 2.81, 19.01], [5.56, 8.21, 19.11], [-4.32, 5.88, 19.18], [-1.35, 5.33, 19.5], [-0.0, 6.54, 19.79], [-0.0, 1.42, 20.22], [-2.97, 5.53, 20.38], [-2.97, 2.44, 20.8], [1.62, 9.43, 21.09], [-1.35, 1.78, 21.41], [-3.34, 4.1, 21.48], [-5.68, 6.92, 21.58], [-2.71, 6.89, 21.59], [-4.17, 7.86, 22.01], [-1.2, 6.77, 22.69], [-1.19, 1.78, 23.23], [-2.99, 4.36, 23.28], [-1.38, 5.2, 23.68], [-2.74, 2.61, 23.75], [1.74, 8.16, 23.83], [4.7, 8.25, 23.75], [0.12, 10.81, 24.19], [-4.29, 5.21, 24.29], [-0.03, 4.3, 24.73], [1.78, 9.9, 24.37], [-4.17, 6.9, 25.0], [-1.26, 7.76, 25.64], [-5.78, 6.65, 25.93], [-2.97, 7.28, 26.36], [-0.24, 3.88, 26.54], [1.56, 9.92, 26.19], [-1.52, 1.18, 26.49], [-0.04, 2.13, 27.09], [2.72, 8.91, 27.23], [1.84, 7.2, 47.15], [-0.33, 5.93, 46.75], [2.18, 3.59, 46.46], [1.66, 9.58, 46.2], [-0.49, 8.36, 45.37], [-0.19, 5.49, 44.1], [2.11, 4.2, 43.34], [1.6, 10.11, 43.05], [-0.4, 7.83, 42.77], [1.89, 6.55, 42.06], [2.19, 3.74, 40.69], [1.52, 10.67, 39.92], [-0.48, 8.39, 39.67], [1.97, 6.1, 39.42], [-0.18, 4.83, 38.66], [1.6, 10.22, 37.29], [-0.55, 8.95, 36.52], [1.9, 6.66, 36.27], [-0.1, 4.38, 36.02], [-0.76, 11.31, 35.26], [-0.47, 8.5, 33.89], [1.85, 7.23, 33.14], [-0.16, 4.97, 32.97], [-0.67, 10.82, 32.57], [1.68, 9.57, 31.93], [2.04, 6.8, 30.45], [-0.19, 5.42, 30.03], [-0.81, 11.19, 29.43], [1.54, 9.07, 29.26], [-0.13, 5.55, 27.58], [-5.58, 15.4, 47.15], [4.12, 5.93, 46.75], [-5.23, 11.8, 46.46], [0.18, 1.37, 46.2], [3.96, 8.36, 45.37], [-7.61, 13.7, 44.1], [-5.31, 12.4, 43.34], [0.12, 1.9, 43.05], [4.05, 7.83, 42.77], [-5.53, 14.76, 42.06], [-5.23, 11.95, 40.69], [0.04, 2.47, 39.92], [3.97, 8.39, 39.67], [-5.45, 14.31, 39.42], [-7.6, 13.03, 38.66], [0.12, 2.02, 37.29], [3.9, 8.95, 36.52], [-5.52, 14.87, 36.27], [-7.52, 12.58, 36.02], [-2.25, 3.1, 35.26], [3.98, 8.5, 33.89], [-5.55, 15.49, 32.97], [-7.53, 13.18, 32.86], [-2.18, 2.7, 32.68], [0.11, 1.51, 31.91], [-5.34, 15.1, 30.17], [-7.58, 13.7, 29.82], [-2.29, 3.23, 29.59], [0.07, 1.17, 29.31], [-7.33, 13.94, 27.31], [-7.06, 7.2, 47.15], [-3.29, 14.13, 46.75], [-0.78, 11.8, 46.46], [-7.24, 9.58, 46.2], [-9.4, 8.36, 45.37], [-3.16, 13.7, 44.1], [-0.86, 12.4, 43.34], [-7.3, 10.11, 43.05], [-9.3, 7.83, 42.77], [-7.01, 6.55, 42.06], [-0.78, 11.95, 40.69], [-7.38, 10.67, 39.92], [-9.38, 8.39, 39.67], [-6.93, 6.1, 39.42], [-3.15, 13.03, 38.66], [-7.3, 10.22, 37.29], [-9.45, 8.95, 36.52], [-7.0, 6.66, 36.27], [-3.06, 12.58, 36.02], [2.2, 3.1, 35.26], [-9.37, 8.5, 33.89], [-7.07, 7.2, 33.1], [-3.16, 13.16, 32.79], [-9.58, 10.91, 32.68], [-7.38, 9.56, 31.89], [-6.92, 6.7, 30.41], [-3.09, 13.48, 29.65], [2.22, 3.29, 29.66], [-7.37, 9.09, 29.22], [-2.16, 13.54, 27.26], [-2.61, 7.2, 47.15], [-4.78, 5.93, 46.75], [-2.27, 3.59, 46.46], [-2.79, 9.58, 46.2], [-4.95, 8.36, 45.37], [-4.65, 5.49, 44.1], [-2.34, 4.2, 43.34], [-2.85, 10.11, 43.05], [-4.85, 7.83, 42.77], [-2.56, 6.55, 42.06], [-2.26, 3.74, 40.69], [-2.93, 10.67, 39.92], [-4.93, 8.39, 39.67], [-2.48, 6.1, 39.42], [-4.63, 4.83, 38.66], [-2.85, 10.22, 37.29], [-5.0, 8.95, 36.52], [-2.55, 6.66, 36.27], [-4.55, 4.38, 36.02], [-5.22, 11.31, 35.26], [-4.92, 8.5, 33.89], [-2.64, 7.25, 33.13], [-4.63, 4.94, 32.89], [-5.19, 10.86, 32.59], [-2.89, 9.63, 31.98], [-2.48, 6.72, 30.48], [-4.68, 5.25, 29.83], [-5.39, 11.55, 29.31], [-3.57, 8.96, 29.45], [-4.62, 6.68, 27.79]], "largest_force_eV_per_A": 0.02}, "notes_on_the_results": {"warnings": ["The slab of Ge₃N₄ carries a field, by which its levels are put 0.19 eV lower at the interface than in its middle. The values are less sure for that.", "Alone, the slab of Ge₃N₄ has states deep in its gap, as a face that isn't fully reconstructed does. Its bare levels, the dipole and the work may therefore be far from a real surface's, and so may the line-up where the crystals hardly bond.", "The joined cell has rearranged, moving an atom of Mg in SrMg₂As₂ by 3.1 Å, and another search could end elsewhere.", "The crystals have begun to react or mix, and the values include that. These atoms have lost at least half of their shortest bonds to their own crystal, and are bonded to the other: 3 As of SrMg₂As₂ (from Mg to Ge) and 3 Mg of SrMg₂As₂ (from As to N)."]}, "run_times": ["structure search with the learned potential PET-MAD and D3 (372 atoms): 1,442 s on 16 vCPUs (AMD EPYC).", "r²SCAN+rVV10 potentials and edges of a bulk crystal in our DFT code, 2 runs (5 to 28 atoms): 5 to 26 s each on 16 vCPUs (AMD EPYC).", "HSE06 band edges of a bulk crystal in our DFT code (28 atoms): 16 s on 60 vCPUs (AMD EPYC).", "HSE06 band edges of a bulk crystal in our DFT code (5 atoms): 12 s on 16 vCPUs (AMD EPYC).", "r²SCAN+rVV10 relaxation of a slab in our DFT code (372 atoms): 1,724 s on 60 vCPUs (Intel Xeon).", "r²SCAN+rVV10 single point of a slab in our DFT code (372 atoms): 410 s on 60 vCPUs (Intel Xeon).", "r²SCAN+rVV10 relaxation of a slab in our DFT code, 2 runs (120 to 252 atoms): 298 to 1,371 s each on 16 vCPUs (Intel Xeon).", "r²SCAN+rVV10 single point of a slab in our DFT code, 2 runs (120 to 252 atoms): 138 to 181 s each on 16 vCPUs (Intel Xeon)."]}